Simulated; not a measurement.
{"series": "Substitutional Ti at the 1/2⟨111⟩ 71° mixed dislocation in bcc elements", "what_changes": "the host", "about": "These values are gathered from the members' own records, and the series may have further members that aren't given here. A pair of members is compared in the methods that have both. The methods disagree on it if two put it in opposite orders, each by more than any stated margin, and it's otherwise too close to tell if one is within that margin. Signs are counted likewise. A percentage is null where the mean size is within the margin. Agreement between methods doesn't show that they're right.", "quantities": [{"quantity": "the binding energy at the best place found, in eV (positive for attraction)", "methods_and_checks": ["Plane-wave PAW DFT, on periodic arrays of dislocations 1 to 4 nm apart. PBEsol relaxed the structures, or RPBE those of Fe, Co and Ni, and the other methods are single points. This kind of calculation narrowly missed its check against measurements. r²SCAN gave 9 of 13 bindings within a factor of 1.5 (median error 18%), while H in Al, N in Fe, O in Ta and Ag in Al were 36 to 70% too weak. Differences between like cases had 13 of 16 signs right, but a median error of 53%, where 50% was allowed. That covers only the hosts Al, Fe, Ni, Cu, Ag, Ta and W."], "members": [{"member": "Nb", "PBEsol": 0.27, "r²SCAN": 0.24, "RPBE": 0.22}, {"member": "Mo", "note": "Its record lists doubts.", "PBEsol": 0.02, "r²SCAN": 0.03, "RPBE": 0.02}, {"member": "Ta", "PBEsol": 0.38, "r²SCAN": 0.36, "RPBE": 0.32}, {"member": "W", "PBEsol": 0.11, "r²SCAN": 0.18, "RPBE": 0.16}], "agreement": {"margin": 0.03, "all methods": {"on_each_member's_sign": {"agree": 3, "disagree": 0, "too_close_to_tell": 1}, "on_each_pair's_order": {"agree": 6, "disagree": 0}}, "r²SCAN against PBEsol": {"on_each_member's_sign": {"agree": 3, "disagree": 0, "too_close_to_tell": 1}, "on_each_pair's_order": {"agree": 6, "disagree": 0}, "mean_difference": 0.0075, "mean_absolute_difference_as_percent_of_the_mean_size": 16.7, "mean_absolute_difference_in_changes_between_members_as_percent_of_their_mean_size": 26.6}, "RPBE against PBEsol": {"on_each_member's_sign": {"agree": 3, "disagree": 0, "too_close_to_tell": 1}, "on_each_pair's_order": {"agree": 6, "disagree": 0}, "mean_difference": -0.015, "mean_absolute_difference_as_percent_of_the_mean_size": 20.5, "mean_absolute_difference_in_changes_between_members_as_percent_of_their_mean_size": 30.6}}}]}